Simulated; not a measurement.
{"subject": "a clean grain boundary", "material": "MoSi2 (C11b)", "boundary": "(115)[1-10] symmetric tilt boundary", "method": "Plane-wave PAW DFT in our DFT code, at 0 K, without vibrations or spin–orbit coupling. The cell is a periodic bicrystal of 114 atoms, with two equivalent boundaries about 12 Å apart. r²SCAN relaxed its atoms (to 0.01 eV/Å, from a shaken start in place of the program's test for saddles) and its third vector, with the other two held at r²SCAN's bulk lattice. The boundary's energy is the bicrystal's excess over the perfect crystal, on the same k-points in the plane. The work of separation is the energy to part one boundary into two faces in the same repeat, so it has no plastic work and no larger reconstruction. The faces are as the cut leaves them, and may keep part of the boundary. r²SCAN relaxed the faces on a coarser mesh, and their energy is on the bicrystal's. The values in PBEsol and RPBE are single points on r²SCAN's structures, scaled evenly to each method's own bulk volume. The bicrystal's mesh has 64 k-points, a Gaussian smearing of 0.15 eV is extrapolated to none, and the smooth cutoff's middle is 450 eV in r²SCAN, 450 eV in PBEsol and 450 eV in RPBE. The search for lower electronic states was on for these energies.", "search": "Potentials only proposed the structures. 763 trials, many with annealing, varied the grains' slide and the boundary's number of atoms, in repeats of up to 2 coincidence cells, at the crystal's own composition. Most ran on the learned potential NEP89, and the learned potential PET-MAD ranked the best. The first two searches, which were independent, ended on the same energy. r²SCAN relaxed 4 candidates, and this is the lowest that ended soundly, or the simplest within 0.003 J/m² plus 0.7% of it. The cut is the weakest that the potential found among 98 flat and wavy ones, with the two weakest compared in r²SCAN.", "lab_check": "Our energies of conducting compounds' boundaries have no lab check, as we found no usable measurement.", "our_tests": "These are of samples from all our crystals. Of 62 boundaries searched again, about three times as long and from other seeds, 4 fell by 3 to 5% in energy and no other by over 1%. In 30, grains 1.7 times as thick changed the energy by 1.3% on average (at most 6.5%), and the excess volume by 0.03 Å (10% of its mean). Relaxing 13 again, with no symmetry and the program's own tolerances and test for saddles, left 12 within 0.5%, while one grain of the other transformed. On six, VASP's r²SCAN was within 3% of our DFT code's in the work of separation, and in the energy within 4%, or 0.003 J/m² for a twin of 0.02.", "doubts": ["Its work of separation is an upper bound, as a larger repeat or a further search may find a weaker cut."], "geometry": {"relation": "The upper grain is the lower one turned by 180° about the boundary's normal.", "disorientation_deg": 69, "lower_grain's_directions": {"x": "[1-10]", "y": "[55-2]"}, "r²SCAN_lattice_constants_A": [3.202, 3.202, 7.818], "in_series": ["symmetric tilt about [1-10], at 69° (the tilt angle, which is 0° on (001))"]}, "boundary_energy_J_m2": {"r²SCAN": 2.094, "PBEsol": 2.052, "RPBE": 1.866}, "work_of_separation_J_m2": {"r²SCAN": 3.26, "PBEsol": 3.69, "RPBE": 2.8}, "agreement": "The methods agree on the sign of the boundary's energy, and span 11% of r²SCAN's value. The methods agree on the sign of the work of separation, and span 27% of r²SCAN's value.", "r²SCAN_form": {"about": "A bond joins unlike atoms within 3.28 Å, so any between like atoms go uncounted. An atom is disturbed if its nearest shells, of twelve or more atoms, lie, as a root mean square, over a tenth of the shortest bond from their places in either grain. A hole's radius is the distance from its middle to the nearest nucleus. Counts are for one boundary.", "excess_volume_A3_per_A2": 0.25, "repeat_in_coincidence_cells": 1, "repeat's_area_A2": 62.3, "the_boundary's_plane_is": "no mirror or glide plane", "disturbed_atoms_per_nm2": 32.1, "net_bonds_missing_per_nm2": 12.8, "bonds_cut_in_separation_per_nm2": 24.1, "shortest_distances_A": {"bicrystal": {"Mo–Mo": 2.65, "Mo–Si": 2.46, "Si–Si": 2.28}, "bulk": {"Mo–Mo": 3.2, "Mo–Si": 2.6, "Si–Si": 2.58}}, "roomiest_hole's_radius_A": {"bicrystal": 2.04, "bulk": 1.73}}, "r²SCAN_sites": {"about": "The 12 most disturbed of the boundary's unlike sites, and then the bulk's.", "columns": ["element", "height_over_the_boundary_A", "in_each_repeat", "bonds", "shortest_bond_A", "mean_bond_A", "voronoi_volume_A3", "bader_charge_e"], "rows": [["Si", -0.11, 1, 3, 2.46, 2.49, 13.0, -0.02], ["Mo", -0.19, 1, 10, 2.46, 2.58, 13.1, 0.12], ["Mo", -0.23, 1, 10, 2.58, 2.73, 15.5, 0.29], ["Si", -0.67, 1, 5, 2.49, 2.74, 15.8, -0.28], ["Si", 0.99, 1, 4, 2.49, 2.56, 13.2, -0.08], ["Si", -0.19, 1, 3, 2.58, 2.64, 14.6, -0.03], ["Mo", 1.52, 1, 8, 2.46, 2.59, 15.1, 0.17], ["Si", -0.18, 1, 7, 2.52, 2.65, 14.0, -0.16], ["Si", -1.33, 1, 4, 2.5, 2.57, 12.9, -0.08], ["Si", 1.13, 1, 4, 2.5, 2.64, 15.1, -0.15], ["Si", -1.5, 1, 4, 2.52, 2.63, 15.0, -0.14], ["Si", 1.94, 1, 5, 2.55, 2.59, 12.9, -0.05], ["Mo", "bulk", null, 10, 2.6, 2.61, 13.3, 0.16], ["Si", "bulk", null, 5, 2.6, 2.61, 13.4, -0.08]]}, "r²SCAN_other_forms": [{"repeat_in_coincidence_cells": 1, "boundary_energy_J_m2": 2.161, "excess_volume_A3_per_A2": 0.24}, {"repeat_in_coincidence_cells": 1, "boundary_energy_J_m2": 2.209, "excess_volume_A3_per_A2": 0.36}], "r²SCAN_structure": {"about": "The relaxed bicrystal, in Cartesian Å. One boundary lies at z = 12.48, and the other at about 0.", "cell": [[4.528, 0.0, 0.0], [2.264, 13.757, 0.0], [0.0, 0.0, 24.951]], "atoms": ["Si 5.67 10.67 0.99", "Si 3.38 1.93 1.06", "Si 3.38 4.79 1.13", "Mo 5.64 13.16 1.14", "Mo 3.28 7.26 1.52", "Si 3.28 9.83 1.94", "Mo 1.11 1.34 2.10", "Si 3.37 12.46 2.10", "Si 1.11 3.92 2.20", "Si 5.56 6.61 2.45", "Mo 5.59 9.14 2.97", "Si 5.61 11.73 3.22", "Si 3.37 0.59 3.29", "Mo 3.36 3.19 3.32", "Si 3.34 5.79 3.60", "Si 3.32 8.34 3.93", "Mo 3.34 10.97 4.25", "Si 3.36 13.58 4.38", "Si 1.10 2.48 4.44", "Mo 1.08 5.04 4.64", "Si 5.59 7.62 5.01", "Si 5.60 10.21 5.27", "Mo 5.62 12.86 5.47", "Si 3.36 1.71 5.57", "Si 3.34 4.33 5.72", "Mo 3.33 6.90 6.06", "Si 3.34 9.48 6.37", "Si 3.35 12.10 6.53", "Mo 1.09 0.96 6.64", "Si 1.08 3.59 6.84", "Si 1.07 6.18 7.08", "Mo 5.60 8.77 7.45", "Si 5.61 11.33 7.65", "Si 3.36 0.23 7.72", "Mo 3.35 2.84 7.86", "Si 3.34 5.45 8.18", "Si 3.32 8.02 8.49", "Mo 3.35 10.61 8.78", "Si 3.36 13.21 8.81", "Si 1.10 2.08 8.90", "Mo 1.07 4.70 9.19", "Si 5.57 7.25 9.58", "Si 5.62 9.88 9.89", "Si 3.37 1.32 10.00", "Mo 5.63 12.46 10.00", "Si 3.36 3.93 10.19", "Mo 3.29 6.53 10.58", "Mo 1.11 0.64 10.96", "Si 3.35 9.03 10.97", "Si 3.37 11.86 11.04", "Si 1.06 3.13 11.14", "Si 5.38 5.94 11.81", "Mo 5.64 8.49 12.25", "Si 5.65 11.07 12.28", "Mo 3.39 2.44 12.29", "Si 5.65 13.68 12.29", "Si 2.75 4.82 12.37", "Si 1.13 3.09 13.47", "Si 3.41 11.83 13.53", "Si 3.41 8.97 13.60", "Mo 1.15 0.60 13.61", "Mo 3.51 6.50 14.00", "Si 3.51 3.93 14.41", "Mo 5.68 12.42 14.57", "Si 3.42 1.30 14.58", "Si 5.68 9.84 14.67", "Si 1.23 7.15 14.92", "Mo 1.20 4.62 15.45", "Si 1.18 2.03 15.69", "Si 3.43 13.16 15.76", "Mo 3.43 10.57 15.79", "Si 3.46 7.97 16.07", "Si 3.47 5.42 16.40", "Mo 3.45 2.78 16.72", "Si 3.43 0.18 16.85", "Si 5.70 11.28 16.92", "Mo 5.72 8.71 17.12", "Si 1.20 6.14 17.48", "Si 1.19 3.55 17.74", "Mo 1.17 0.90 17.94", "Si 3.44 12.05 18.05", "Si 3.45 9.43 18.20", "Mo 3.46 6.86 18.54", "Si 3.45 4.28 18.84", "Si 3.44 1.66 19.00", "Mo 5.70 12.80 19.11", "Si 5.71 10.17 19.31", "Si 5.72 7.58 19.56", "Mo 1.19 4.99 19.93", "Si 1.18 2.43 20.13", "Si 3.43 13.53 20.20", "Mo 3.44 10.92 20.34", "Si 3.45 8.31 20.65", "Si 3.47 5.73 20.96", "Mo 3.44 3.15 21.25", "Si 3.43 0.55 21.29", "Si 5.69 11.68 21.37", "Mo 5.72 9.06 21.67", "Si 1.22 6.50 22.06", "Si 1.18 3.87 22.36", "Si 3.42 12.43 22.47", "Mo 1.16 1.30 22.47", "Si 3.43 9.82 22.67", "Mo 3.50 7.22 23.06", "Mo 5.68 13.12 23.44", "Si 3.45 4.73 23.45", "Si 3.42 1.89 23.52", "Si 5.73 10.63 23.62", "Si 1.42 7.82 24.28", "Mo 1.16 5.27 24.72", "Si 1.14 2.69 24.76", "Mo 3.40 11.31 24.76", "Si 1.14 0.08 24.77", "Si 4.04 8.94 24.85"]}, "run_times": ["search for the boundary's low forms, on the learned potential NEP89 (in LAMMPS) and the learned potential PET-MAD, 2 runs: 382 to 1,071 s each on 16 vCPUs (AMD EPYC, Intel Xeon).", "r²SCAN relaxation of the bulk, in our DFT code (3 atoms): 138 s on 16 vCPUs (AMD EPYC).", "r²SCAN relaxation of one form of the boundary, with single points of it and of the perfect crystal, in our DFT code, 3 runs (114 atoms): 484 to 571 s each on 16 vCPUs (AMD EPYC, Intel Xeon).", "r²SCAN relaxation of one form of the boundary, with single points of it and of the perfect crystal, in our DFT code (222 atoms): 522 s on 32 vCPUs (AMD EPYC).", "r²SCAN single points of the bicrystal and the perfect crystal, in our DFT code, 3 runs (114 atoms): 737 to 988 s each on 32 vCPUs (AMD EPYC).", "search for the weakest cut, on the learned potential PET-MAD (114 atoms): 139 s on 16 vCPUs (Intel Xeon).", "r²SCAN relaxation and single point of the cleaved cell, in our DFT code, 2 runs (114 atoms): 949 to 1,687 s each on 32 vCPUs (AMD EPYC).", "PBEsol relaxation of the bulk, in our DFT code (3 atoms): 99 s on 16 vCPUs (AMD EPYC).", "PBEsol single points of the bicrystal and the perfect crystal, in our DFT code (114 atoms): 652 s on 16 vCPUs (AMD EPYC).", "PBEsol single point of the cleaved cell, in our DFT code (114 atoms): 355 s on 32 vCPUs (AMD EPYC).", "RPBE relaxation of the bulk, in our DFT code (3 atoms): 151 s on 16 vCPUs (AMD EPYC).", "RPBE single points of the bicrystal and the perfect crystal, in our DFT code (114 atoms): 579 s on 16 vCPUs (AMD EPYC).", "RPBE single point of the cleaved cell, in our DFT code (114 atoms): 412 s on 32 vCPUs (AMD EPYC)."]}